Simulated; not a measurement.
{"formula": "PuTcF7", "space_group": "P2_1", "property": "magnetic ordering temperature, exchange couplings and magnons", "method": {"name": "r²SCAN+U (U = 1 eV on Pu) fit to collinear orders' energies, with a classical Monte Carlo", "program": "The DFT code and UppASD 6.0.2", "known_error": "On oxides and fluorides with a U it was mostly too low, and came within a quarter of the measured ordering temperature for 7 of 9 in our first test but only 1 of 11 in a second, where it gave 0.1 to 2 times the measured one, and it was far too high for a ferromagnetic iodide."}, "notes": ["These values belong to the calculated collinear order, which may well not be the real one, and another order would have others.", "The Curie–Weiss temperature is much rougher than an ordering temperature, and can have the wrong sign where couplings compete.", "With a U the couplings and magnons may still be too strong. Classical spins order too low, which can hide that in the temperature.", "The remaining notes are on the crystal's structure and ground state.", "r²SCAN+U can choose the wrong magnetic order, or give one to a crystal that really has none."], "caution": "The crystal's structure or ground state is in some doubt; see the notes after the results.", "structure": {"cell": {"a": 6.112, "b": 5.662, "c": 8.336, "beta": 101.04}, "sites": [["Pu", "2a", 0.17, 0, 0.1851], ["Tc", "2a", 0.3015, 0.0101, 0.7194], ["F", "2a", 0.0686, 0.6737, 0.0243], ["F", "2a", 0.0395, 0.8153, 0.7132], ["F", "2a", 0.1196, 0.2923, 0.7152], ["F", "2a", 0.248, 1.004, 0.4838], ["F", "2a", 0.3625, 0.0218, 0.9579], ["F", "2a", 0.4414, 0.7098, 0.2838], ["F", "2a", 0.5032, 0.2358, 0.2678]], "relaxed_in": "r²SCAN+U (U = 1 eV on Pu)", "starting_structure": "a guess, made by putting other elements into another crystal's structure, and relaxing or resizing it with learned potentials"}, "values": {"curie_temperature_K": null}, "ground_state": {"method": "r²SCAN+U", "program": "dft", "energy_above_hull_meV_per_atom": 0, "magnetic_order": "ferrimagnetic", "kind_of_order_is_decided_in_this_method": false}, "notes_on_the_results": {"notes": ["Because of the f moments of Pu, none of the figures below is given as a value.", "The couplings are from the energies of collinear orders, with the relaxed crystal held. 25 runs were made, in cells of up to 36 atoms, of which 1 is left out, for moments that changed their sizes or directions. The k-meshes have 18 to 36 points.", "They are fitted to E = −Σ J e·e over pairs of unit vectors, so a positive J favours parallel spins. There are 7 couplings, out to 4.4 Å, which take in those of longer bonds. The fit misses the energies by 0.32 meV per spin, where those energies span 18 meV per spin. So large a misfit could hide weak couplings that matter, so the results are rough. The spins are Pu 5.0 and Tc 3.0 μB, by the orders' net moments. Spin–orbit coupling is left out, and the functional describes the f moments of Pu badly, so what follows may be far from the truth.", "The chief couplings in meV, each with the first atom's number of such neighbours and how their spins lie: Pu–Tc −0.90 (1 at 4.11 Å, opposed), −1.38 (1 at 4.18 Å, opposed), −7.48 (1 at 4.22 Å, opposed), −3.46 (1 at 4.26 Å, opposed), −2.41 (1 at 4.29 Å, opposed), −2.19 (1 at 4.37 Å, opposed); Pu–Pu −0.42 (2 at 4.40 Å, parallel).", "All of one atom's couplings add up to: Pu +17.0, Tc +17.8 meV. In such a sum each counts as positive where it favours this order. In the model, parallel spins lie 18 meV per spin above this order, with the structure held.", "In the model this order is stable against every small turn, so no spiral, canting or other order lies lower.", "In a classical Monte Carlo (UppASD) it orders at 40 K, against 67 K in mean field. The Curie–Weiss temperature is −63 K for these classical spins. In a ferrimagnet the Curie–Weiss temperature describes only the susceptibility far above the transition, and says little about the transition itself.", "Magnons, by UppASD's linear spin-wave theory without anisotropy: their band is 12 meV wide, and the stiffness D of ħω = Dq² is 67 meV Å², the geometric mean of three principal values that run from 23 to 120. That is an exchange stiffness A of 0.38 pJ/m.", "With the same couplings, quantum spins that all had one S would have mean-field and Curie–Weiss temperatures (S + 1)/S times as large as these classical ones. But the model's moments differ in size, and if the real spins do too, no such factor holds.", "The remaining notes are on the crystal's structure and ground state.", "The ground state's moments on plutonium are the spins alone, without the orbital moments that spin–orbit coupling brings. The real moments on plutonium, and their order, may be quite different, or they may vanish.", "The magnetic order is undecided, since the lowest states are too close to rank with confidence.", "The crystal has moments on Tc, which has no U, and in our tests on such compounds the gap in r²SCAN+U was typically a third of HSE06's.", "A further run with spin–orbit coupling ended with markedly other moments than the ground state's, which may or may not be the coupling's doing."]}, "run_times": {"this_property": ["r²SCAN+U single point, 2 runs (18 atoms, 36 k-points, spin-polarised): 3.9 to 4.2 min each on 4 vCPUs (Intel Xeon).", "r²SCAN+U single point, 23 runs (spin-polarised): from 69 s to 5.5 min (both of those: 36 atoms, 18 k-points) on 16 vCPUs, summing to 65 min.", "UppASD, classical Heisenberg Monte Carlo temperature scan with the model's ground state and spin waves (4 spins and 14 couplings per cell, supercells of some thousands of spins): 22 s on 16 vCPUs (AMD EPYC).", "Together these used 18 vCPU-hours."]}}